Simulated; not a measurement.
{"formula": "SrPd8P2", "space_group": "C2/m", "property": "Bader charges", "method": {"name": "r²SCAN, with Bader's analysis of the density", "program": "our DFT code", "known_error": "In our tests on over 100 crystals, our DFT code's and VASP's mean charges of an element differed by 0.01 e in the median, and by about 0.3 e at most, in perchlorates, where our DFT code's match a calculation with all the electrons."}, "notes": ["Sites are numbered by element in the order of the structure's list, and are given only where an element's atoms differ by 0.05 e or more.", "A Bader charge is not an oxidation state: in a salt it's usually smaller, and in an alloy it also counts how the atoms share the space.", "Our own script averages the atoms' charges, and gives any maximum of the density on a bond between two like atoms of a non-metal or metalloid to those atoms.", "Electrons between the atoms, as in an electride, count as an atom's unless the density has a maximum there."], "structure": {"cell": {"a": 11.812, "b": 4.079, "c": 9.373, "beta": 127.58}, "sites": [["Sr", "2a", 0, 0, 0], ["Pd", "4i", 0.0309, 0, 0.3771], ["Pd", "4i", 0.2532, 0, 0.9032], ["Pd", "4i", 0.3232, 0, 0.6514], ["Pd", "4i", 0.3391, 0, 0.3592], ["P", "4i", 0.4336, 0, 0.21]], "relaxed_in": "r²SCAN", "starting_structure": "a guess, made by putting other elements into another crystal's structure, and relaxing or resizing it with learned potentials"}, "values": {"mean_charges_e": {"Sr": 1.43, "Pd": -0.18, "P": -0.01}, "charges_of_unlike_sites_e": {"Pd1": -0.12, "Pd2": -0.2, "Pd3": -0.23, "Pd4": -0.16}, "mean_basin_volumes_Å3": {"Sr": 17.0, "Pd": 16.8, "P": 13.7}}, "ground_state": {"method": "r²SCAN", "program": "our DFT code", "energy_above_hull_meV_per_atom": 2, "magnetic_order": "none"}, "run_times": {"this_property": ["Our DFT code, r²SCAN single point with Bader charges (11 atoms, 540 k-points): 19 s on 16 vCPUs (AMD EPYC)."]}}